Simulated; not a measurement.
{"property": "segregation of a dopant, solute or vacancy to a planar fault", "host": "WSi2", "host_structure": "C11b", "fault": "stacking fault on (1 1 0), with a shift of 1/4[1 -1 1]", "guest": "Ti on a site of W", "series": ["Guests on sites of W at the stacking fault on (1 1 0), with a shift of 1/4[1 -1 1] in C11b WSi2"], "definition": "A segregation energy is that of the cell with the guest at a site, less that with it at the reference, 12.5 Å from the fault's middle. A negative one means that the fault binds the guest.", "method": "r²SCAN, with plane waves and PAW, in a fixed periodic cell of 132 sites, in which the faults lie 25 Å apart and the guest 9.0 Å from its images. The learned potential PET-MAD, which knows no charge, relaxed 15 starts, with the guest or its neighbours pushed off each site. r²SCAN relaxed every atom, from each ideal site, keeping each start's symmetry. The plane waves faded out smoothly about a cutoff of 360 eV, with Gaussian smearing of 0.2 eV, and energies are taken to zero width. It was relaxed on 3×3×1 k-points, and its energy is on 8×8×2. The DFT code's search for lower electronic states ran on each final structure, on the coarser mesh, and included magnetic ones. PBEsol and RPBE repeated the main sites as single points on r²SCAN's structures, at 330 and 330 eV. The structures were scaled by 0.999 for PBEsol and 1.011 for RPBE, which brings the pure host to that functional's own volume. There is no spin–orbit coupling, and no vibration or temperature. Neighbours are listed out to 3.15 Å, or to 1.22 times the nearest one's distance if that is more.", "known_errors": "These segregation energies haven't been checked against measurements. Wider or longer cells, or denser k-meshes, moved the energies of ten substitutional solutes in nonmagnetic elemental metals by 0.005 eV (5%) on average, and at most by 0.02. Larger cells weren't tried in compounds. A search with three times the starts and no symmetry changed one of 13 cases drawn at random, none of them an interstitial, by over 0.01 eV. That was Ni in TiN, by 0.06, which can leave its site in several directions. A metal's expansion is an estimate, corrected by the finer mesh's stress and a guessed stiffness, and can differ by 0.05 Å from its relaxed structure's.", "segregation_energy_on_the_site_nearest_the_fault's_middle_eV": {"r2SCAN": -0.344, "PBEsol": -0.305, "RPBE": -0.293}, "agreement": "The methods agree on the sign. They span 0.051, or 16% of their mean size.", "sites": [{"height_ang": -1.12, "segregation_energy_eV": {"r2SCAN": -0.344, "PBEsol": -0.305, "RPBE": -0.293}, "r2SCAN": {"without_the_guest": {"neighbours_ang": "4 Si at 2.591, 2 Si at 2.602, 2 Si at 2.608, 2 Si at 2.636", "bader_charge_e": 0.06}, "neighbours_ang": "2 Si at 2.553, 2 Si at 2.566, 2 Si at 2.577, 2 Si at 2.588, 2 Si at 2.637", "move_off_the_site_ang": 0.02, "bader_charge_e": 1.18, "segregation_on_the_coarser_mesh_eV": -0.393}}, {"height_ang": -3.37, "segregation_energy_eV": {"r2SCAN": -0.238, "PBEsol": -0.22, "RPBE": -0.218}, "r2SCAN": {"without_the_guest": {"neighbours_ang": "8 Si at 2.611, 2 Si at 2.616", "bader_charge_e": 0.1}, "neighbours_ang": "2 Si at 2.576, 2 Si at 2.582, 2 Si at 2.591, 2 Si at 2.596, 2 Si at 2.608", "move_off_the_site_ang": 0.02, "bader_charge_e": 1.17, "segregation_on_the_coarser_mesh_eV": -0.266}}, {"height_ang": -5.64, "segregation_energy_eV": {"r2SCAN": -0.067}, "r2SCAN": {"without_the_guest": {"neighbours_ang": "2 Si at 2.604, 4 Si at 2.609, 4 Si at 2.617", "bader_charge_e": 0.08}, "neighbours_ang": "4 Si at 2.579, 6 Si at 2.592", "move_off_the_site_ang": 0.0, "bader_charge_e": 1.16, "segregation_on_the_coarser_mesh_eV": -0.08}}, {"height_ang": -10.19, "segregation_energy_eV": {"r2SCAN": 0.0}, "r2SCAN": {"without_the_guest": {"neighbours_ang": "8 Si at 2.611, 2 Si at 2.613", "bader_charge_e": 0.08}, "neighbours_ang": "2 Si at 2.577, 4 Si at 2.587, 4 Si at 2.593", "move_off_the_site_ang": 0.0, "bader_charge_e": 1.17, "segregation_on_the_coarser_mesh_eV": -0.001}}, {"height_ang": 12.46, "role": "the reference", "stands_at_eV": 0.0, "r2SCAN": {"without_the_guest": {"neighbours_ang": "10 Si at 2.611", "bader_charge_e": 0.08}, "neighbours_ang": "2 Si at 2.578, 6 Si at 2.589, 2 Si at 2.593", "move_off_the_site_ang": 0.0, "bader_charge_e": 1.17}}], "relaxation_volume_at_the_reference_from_the_cell's_pressure_r2SCAN_ang3": 1.1, "clean_fault_r2SCAN": {"energy_mJ_per_m2": 518, "expansion_along_the_normal_ang": -0.06, "volume_for_each_site_ang3": 13.38}, "perfect_crystal_r2SCAN": {"space_group": "I4/mmm (139)", "unstrained_cell_to_which_the_indices_refer": {"a_ang": 3.211, "b_ang": 3.211, "c_ang": 7.804, "alpha": 90.0, "beta": 90.0, "gamma": 90.0}, "bulk_modulus_at_fixed_shape_and_sites_GPa": 237}, "structures_r2SCAN": {"about": "The atoms are those nearest the guest, in Å from it, with z along the fault's normal.", "cell_ang": [[9.029, 0.0, 0.0], [4.46, 7.85, 0.0], [-2.257, 0.0, 24.918]], "at_a_height_of_-1.12_ang": ["Ti 0.000 0.000 0.000", "Si -0.028 1.329 2.178", "Si 0.030 -1.330 2.179", "Si -2.202 -1.315 -0.017", "Si 2.203 1.315 -0.018", "Si 0.005 2.577 -0.014", "Si -0.004 -2.577 -0.014", "Si -1.107 -0.646 -2.248", "Si 1.108 0.645 -2.249", "Si -2.282 1.322 -0.017", "Si 2.282 -1.322 -0.016", "W -2.262 0.000 2.214", "W 2.263 -0.001 2.214", "W -1.145 1.958 -2.279", "W 1.146 -1.960 -2.279", "Si -2.259 -2.605 2.204", "Si 2.260 2.605 2.205", "Si -2.262 2.612 2.206", "Si 2.263 -2.612 2.206", "Si 1.118 3.273 -2.278", "Si -1.116 -3.274 -2.278", "Si -3.404 0.648 -2.277", "Si 3.405 -0.650 -2.278", "W 2.231 3.925 -0.021", "W 4.515 0.000 -0.018", "W -3.377 -1.969 -2.284", "W 3.378 1.967 -2.284", "W 0.001 -0.001 -4.553", "Si -1.146 0.653 4.459", "Si 1.147 -0.652 4.460"], "at_the_reference": ["Ti 0.000 0.000 0.000", "Si -2.228 -1.296 0.000", "Si 2.228 1.296 0.000", "Si -1.106 -0.644 2.249", "Si -1.106 -0.644 -2.249", "Si 1.106 0.644 2.249", "Si 1.106 0.644 -2.249", "Si -2.241 1.302 0.000", "Si 2.241 -1.302 0.000", "Si -0.025 2.592 0.000", "Si 0.025 -2.592 0.000", "W -1.147 1.970 2.288", "W -1.147 1.970 -2.288", "W 1.147 -1.970 2.288", "W 1.147 -1.970 -2.288", "Si 1.115 3.278 2.269", "Si -1.115 -3.278 -2.269", "Si -3.401 0.650 2.269", "Si -3.401 0.650 -2.269", "Si 1.115 3.278 -2.269", "Si -1.115 -3.278 2.269", "Si 3.401 -0.650 2.269", "Si 3.401 -0.650 -2.269", "W 2.230 3.925 0.000", "W 4.514 0.000 0.000", "W -3.375 -1.964 2.283", "W -3.375 -1.964 -2.283", "W 3.375 1.964 2.283", "W 3.375 1.964 -2.283", "W -2.284 3.925 0.000"]}, "run_times": ["r²SCAN relaxation of the perfect crystal, in the DFT code (3 atoms): 45 s on 8 vCPUs (AMD EPYC).", "a search of a boundary's structures on the learned potential PET-MAD (33 atoms): 40 s on 16 vCPUs (Intel Xeon).", "r²SCAN relaxation of a fault, with single points of it and of the perfect crystal, in the DFT code (33 atoms): 418 s on 16 vCPUs (AMD EPYC).", "a search of a guest's sites and forms on the learned potential PET-MAD (132 atoms): 43 s on 16 vCPUs (AMD EPYC).", "r²SCAN runs of the wide cell without a guest, in the DFT code, 2 runs (132 atoms): 252 to 1,364 s each on 16 vCPUs (AMD EPYC, Intel Xeon).", "r²SCAN relaxation and single point of a guest at one site, in the DFT code, 5 runs (132 atoms): 624 to 2,737 s each on 16 vCPUs (AMD EPYC, Intel Xeon).", "PBEsol search for the perfect crystal's volume, in the DFT code (3 atoms): 11 s on 8 vCPUs (AMD EPYC).", "PBEsol single points on r²SCAN's structures, in the DFT code, 3 runs (132 atoms): 382 to 499 s each on 16 vCPUs (Intel Xeon 6975P-C).", "RPBE search for the perfect crystal's volume, in the DFT code (3 atoms): 21 s on 8 vCPUs (AMD EPYC).", "RPBE single points on r²SCAN's structures, in the DFT code, 3 runs (132 atoms): 370 to 962 s each on 16 vCPUs (Intel Xeon 6975P-C, Intel Xeon Platinum 8259CL)."]}